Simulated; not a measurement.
{"property": "how strain changes a point defect's energies", "host": "zinc-blende ZnTe", "formula": "ZnTe", "defect": "Ge on a site of Zn", "symbol": "Ge_Zn", "method": "Plane-wave PAW DFT, in a supercell of 256 sites with one k-point away from Γ, Gaussian smearing of 0.01 eV and no symmetry, at 0 K and without vibrations, dispersion or spin–orbit coupling. Each charge starts from its own lowest site, structure and spin, which a search of many sites, rebonded shapes and random moves had found in r²SCAN and HSE06, without strain. Other low shapes or spins were tried again here, and any that came lower was taken. HSE06 relaxed the atoms to 0.005 eV/Å without strain, and to 0.01 at each strain of the series. DD-r²SCAN and r²SCAN each moved the atoms again, without strain. Each method has its own lattice and elastic constants, and its cutoff's middle is 390 eV in HSE06, 450 eV in DD-r²SCAN and 450 eV in r²SCAN. DD-r²SCAN is a dielectric-dependent global hybrid on r²SCAN, whose 12.7% of exact exchange is the inverse of r²SCAN's optical permittivity. G₀W₀ gives only the slope of the host's gap, on r²SCAN's orbitals and lattice and among 6×6×6 k-points. Each relaxed cell was searched for lower electronic states, with an open shell's net spin held. A strained one starts from the unstrained structure and magnetic order, so another form may come lower under strain. Dipoles come from the stress less the perfect supercell's, averaged over the defect's own symmetry. Charged formation energies have Kumagai and Oba's correction, with r²SCAN's static permittivity and its slope in the strain. Their dipoles take the band edge's own slope, in place of the program's estimated offset.", "known_error": "Against measurements, and as a share of their mean size, HSE06 missed the volumes of 12 dopants in Si, Ge, GaAs and diamond by 20% on average, the pressure shifts of 16 levels in Si, Ge, GaAs and InP by 19%, and the traceless dipoles of 6 defects in Si and diamond by 26%, with every clear sign right. Most of those levels' shifts are largely the band's own. No other host was checked, and so no oxide or nitride.", "definitions": "Strain and stress are positive in tension. The conventional cell's a lies along x and its b in the plane of x and y, and tensors are listed as xx, yy, zz, yz, xz and xy. The elastic dipole is minus the formation energy's slope in the strain, with the atoms' chemical potentials fixed. The relaxation volume is that energy's slope in the pressure, where 1 Å³ is 6.24 meV/GPa. It's the crystal's change of volume at a fixed number of sites. An atom's listed neighbours are only its nearest, and may leave out bonds that are over about a tenth longer. A charged defect's values depend on where its electrons go, and have the Fermi level tied to the valence band's top unless they name the conduction band. Where a strain splits either edge, dipoles and slopes take its mean, while the series takes the highest valence state and the lowest conduction one. Under biaxial strain the crystal is a film on the named plane with a free face, and under uniaxial stress a bar along the named direction with free sides, both by linear elasticity.", "notes": [], "host_crystal": {"space_group": "F-43m", "a_b_c_Å": {"HSE06": [6.146, 6.146, 6.146], "DD-r²SCAN": [6.111, 6.111, 6.111], "r²SCAN": [6.114, 6.114, 6.114]}, "volume_per_atom_Å3": {"HSE06": 29.02, "DD-r²SCAN": 28.53, "r²SCAN": 28.57}, "bulk_modulus_GPa": {"HSE06": 48, "DD-r²SCAN": 51, "r²SCAN": 50}, "elastic_constants_in_HSE06_GPa": {"C11": 69, "C12": 37, "C44": 32}, "band_gap_eV": {"HSE06": 2.16, "DD-r²SCAN": 2.5, "r²SCAN": 1.8}, "gap_under_pressure_meV_per_GPa": {"HSE06": 109.3, "DD-r²SCAN": 105.4, "r²SCAN": 101.0, "G₀W₀": 112.7}, "dipole_to_add_per_unit_charge_for_the_conduction_band_in_HSE06_eV": [5.2, 5.2, 5.2, 0.0, 0.0, 0.0]}, "states": [{"charge": 2, "net_spin_μB": 0, "structure_in_HSE06": {"point_group_within_0.04_Å": "-43m", "in_words": "One Ge has 4 Te at 2.64 Å, and lies on a site of Zn, which in the perfect crystal has 4 neighbours at a mean 2.66 Å.", "nearest_atoms_Å": ["Ge 0.00 0.00 0.00", "Te -1.52 -1.52 -1.52", "Te 1.52 1.52 -1.52", "Te 1.52 -1.52 1.52", "Te -1.52 1.52 1.52"]}, "Bader_charges_and_volumes_in_HSE06": "Ge +0.52 e and 21.3 Å³; the perfect host's Te -0.64 e and 41.0 Å³; the perfect host's Zn +0.64 e and 17.0 Å³", "elastic_dipole_eV": {"HSE06": [4.4, 4.4, 4.4, 0.0, 0.0, 0.0], "DD-r²SCAN": [4.7, 4.7, 4.7, 0.0, 0.0, 0.0], "r²SCAN": [4.8, 4.8, 4.8, 0.0, 0.0, 0.0]}, "relaxation_volume_Å3": {"HSE06": 14.8, "DD-r²SCAN": 14.8, "r²SCAN": 15.5}, "relaxation_volume_with_the_Fermi_level_at_the_conduction_band_Å3": {"HSE06": 49.9, "DD-r²SCAN": 48.6, "r²SCAN": 47.9}, "slopes_of_the_formation_energy": {"meV_per_%_of_biaxial_strain": {"(0 0 1)": {"HSE06": -41, "DD-r²SCAN": -43, "r²SCAN": -44}}, "meV_per_%_of_strain_under_uniaxial_stress": {"[1 1 0]": {"HSE06": -20, "DD-r²SCAN": -21, "r²SCAN": -22}}}}, {"charge": 1, "net_spin_μB": 1, "structure_in_HSE06": {"point_group_within_0.04_Å": "-43m", "in_words": "One Ge has 4 Te at 2.76 Å, and lies on a site of Zn, which in the perfect crystal has 4 neighbours at a mean 2.66 Å. The largest moments, in μB, are 0.16 on Te, 0.16 on Te, 0.16 on Te and 0.16 on Te.", "nearest_atoms_Å": ["Ge 0.00 0.00 0.00", "Te 1.59 1.59 -1.59", "Te 1.59 -1.59 1.59", "Te -1.59 -1.59 -1.59", "Te -1.59 1.59 1.59"]}, "Bader_charges_and_volumes_in_HSE06": "Ge +0.51 e and 23.3 Å³", "elastic_dipole_eV": {"HSE06": [4.2, 4.2, 4.2, 0.0, 0.0, 0.0], "DD-r²SCAN": [4.6, 4.6, 4.6, 0.0, 0.0, 0.0], "r²SCAN": [4.7, 4.7, 4.7, 0.0, 0.0, 0.0]}, "relaxation_volume_Å3": {"HSE06": 14.1, "DD-r²SCAN": 14.4, "r²SCAN": 15.0}, "relaxation_volume_with_the_Fermi_level_at_the_conduction_band_Å3": {"HSE06": 31.6, "DD-r²SCAN": 31.3, "r²SCAN": 31.2}, "slopes_of_the_formation_energy": {"meV_per_%_of_biaxial_strain": {"(0 0 1)": {"HSE06": -39, "DD-r²SCAN": -42, "r²SCAN": -43}}, "meV_per_%_of_strain_under_uniaxial_stress": {"[1 1 0]": {"HSE06": -19, "DD-r²SCAN": -21, "r²SCAN": -21}}}}, {"charge": 0, "net_spin_μB": 0, "structure_in_HSE06": {"point_group_within_0.04_Å": "-43m", "in_words": "One Ge has 4 Te at 2.87 Å, and lies on a site of Zn, which in the perfect crystal has 4 neighbours at a mean 2.66 Å.", "nearest_atoms_Å": ["Ge 0.00 0.00 0.00", "Te -1.66 1.66 1.65", "Te -1.65 -1.65 -1.66", "Te 1.65 1.65 -1.65", "Te 1.66 -1.66 1.65"]}, "Bader_charges_and_volumes_in_HSE06": "Ge +0.54 e and 24.8 Å³", "elastic_dipole_eV": {"HSE06": [5.1, 5.1, 5.1, 0.0, 0.0, 0.0], "DD-r²SCAN": [5.5, 5.5, 5.5, 0.0, 0.0, 0.0], "r²SCAN": [5.5, 5.5, 5.5, 0.0, 0.0, 0.0]}, "relaxation_volume_Å3": {"HSE06": 17.4, "DD-r²SCAN": 17.4, "r²SCAN": 17.6}, "slopes_of_the_formation_energy": {"meV_per_%_of_biaxial_strain": {"(0 0 1)": {"HSE06": -48, "DD-r²SCAN": -51, "r²SCAN": -50}}, "meV_per_%_of_strain_under_uniaxial_stress": {"[1 1 0]": {"HSE06": -23, "DD-r²SCAN": -25, "r²SCAN": -25}}}}], "levels": [{"transition": "(+2/+1)", "above_the_valence_band_eV": {"HSE06": 0.53, "DD-r²SCAN": 0.56, "r²SCAN": 0.2}, "growth_of_its_distance_from_the_valence_band_meV_per_GPa": {"HSE06": -4, "DD-r²SCAN": -3, "r²SCAN": -3}, "growth_of_its_distance_from_the_conduction_band_meV_per_GPa": {"HSE06": 114, "DD-r²SCAN": 108, "r²SCAN": 104}}, {"transition": "(+1/0)", "above_the_valence_band_eV": {"HSE06": 0.82, "DD-r²SCAN": 0.93, "r²SCAN": 0.58}, "growth_of_its_distance_from_the_valence_band_meV_per_GPa": {"HSE06": 20, "DD-r²SCAN": 19, "r²SCAN": 16}, "growth_of_its_distance_from_the_conduction_band_meV_per_GPa": {"HSE06": 89, "DD-r²SCAN": 86, "r²SCAN": 85}}], "agreement_of_the_methods": "Each of the defect's volumes and slopes has 3 methods. Of the 15 that aren't close to zero, they agree on every sign, and their range is a median 6% of the largest size. They agree on the order of the charges' volumes.", "series_in_HSE06": {"hydrostatic_pressure": {"volume_change_%": [-1.5, 0.0, 1.5], "pressure_GPa": [0.74, 0.0, -0.69], "band_gap_eV": [2.234, 2.156, 2.078], "charge_+2": {"change_in_formation_energy_meV": [67, 0, -67], "the_same_at_the_conduction_band_meV": [224, 0, -222], "mean_distance_from_Ge_to_its_4_nearest_Te_Å": [2.628, 2.636, 2.644]}, "charge_+1": {"change_in_formation_energy_meV": [64, 0, -62], "the_same_at_the_conduction_band_meV": [142, 0, -139], "mean_distance_from_Ge_to_its_4_nearest_Te_Å": [2.745, 2.757, 2.769]}, "charge_0": {"change_in_formation_energy_meV": [78, 0, -76], "mean_distance_from_Ge_to_its_4_nearest_Te_Å": [2.851, 2.866, 2.88]}, "(+2/+1)_above_the_valence_band_eV": [0.528, 0.532, 0.537], "(+1/0)_above_the_valence_band_eV": [0.835, 0.82, 0.806]}, "biaxial_strain_on_(0 0 1)": {"strain_%": [-2.0, -1.0, 0.0, 1.0, 2.0], "stress_GPa": [-1.41, -0.68, 0.0, 0.64, 1.24], "volume_change_per_unit_strain": 0.93, "band_gap_eV": [2.187, 2.174, 2.156, 2.055, 1.957], "rise_of_the_valence_top_beyond_its_mean_slope_meV": [60, 29, 0, 51, 98], "what_spin–orbit_coupling_would_add_to_that_rise_meV": [3, 2, 0, -24, -44], "charge_+2": {"change_in_formation_energy_meV": [199, 97, 0, 60, 109], "the_same_at_the_conduction_band_meV": [262, 134, 0, -141, -288], "mean_distance_from_Ge_to_its_4_nearest_Te_Å": [2.626, 2.631, 2.636, 2.641, 2.646]}, "charge_+1": {"change_in_formation_energy_meV": [133, 66, 0, 12, 16], "the_same_at_the_conduction_band_meV": [165, 85, 0, -89, -182], "mean_distance_from_Ge_to_its_4_nearest_Te_Å": [2.743, 2.75, 2.757, 2.764, 2.772]}, "charge_0": {"change_in_formation_energy_meV": [85, 45, 0, -50, -104], "mean_distance_from_Ge_to_its_4_nearest_Te_Å": [2.85, 2.857, 2.866, 2.874, 2.882]}, "(+2/+1)_above_the_valence_band_eV": [0.466, 0.501, 0.532, 0.483, 0.439], "(+1/0)_above_the_valence_band_eV": [0.772, 0.799, 0.82, 0.759, 0.7]}, "uniaxial_stress_along_[1 1 0]": {"strain_%": [-1.0, 0.0, 1.0], "stress_GPa": [-0.66, 0.0, 0.64], "volume_change_per_unit_strain": 0.46, "band_gap_eV": [2.129, 2.156, 2.106], "rise_of_the_valence_top_beyond_its_mean_slope_meV": [48, 0, 25], "what_spin–orbit_coupling_would_add_to_that_rise_meV": [-22, 0, -2], "charge_+2": {"change_in_formation_energy_meV": [116, 0, 29], "the_same_at_the_conduction_band_meV": [63, 0, -71], "mean_distance_from_Ge_to_its_4_nearest_Te_Å": [2.634, 2.636, 2.639]}, "charge_+1": {"change_in_formation_energy_meV": [66, 0, 4], "the_same_at_the_conduction_band_meV": [39, 0, -46], "mean_distance_from_Ge_to_its_4_nearest_Te_Å": [2.754, 2.757, 2.761]}, "charge_0": {"change_in_formation_energy_meV": [19, 0, -28], "mean_distance_from_Ge_to_its_4_nearest_Te_Å": [2.861, 2.866, 2.869]}, "(+2/+1)_above_the_valence_band_eV": [0.481, 0.532, 0.507], "(+1/0)_above_the_valence_band_eV": [0.774, 0.82, 0.788]}}, "run_times": ["HSE06 relaxation and search for lower states of the perfect supercell, in the DFT code (256 atoms): 110 s on one H100.", "HSE06 relaxation and search for lower states, in the DFT code, 3 runs (256 atoms): 113 to 143 s each on one H100.", "HSE06 relaxations and searches for lower states under strain of the perfect supercell, in the DFT code, 3 runs (256 atoms): 215 to 430 s each on one H100.", "HSE06 relaxations and searches for lower states under strain, in the DFT code, 3 runs (256 atoms): 803 to 854 s each on one H100.", "r²SCAN relaxation and search for lower states of the perfect supercell, in the DFT code (256 atoms): 494 s on 32 vCPUs (AMD EPYC).", "r²SCAN relaxation, in the DFT code, 2 runs (256 atoms): 184 to 279 s each on 32 vCPUs (AMD EPYC 9755).", "DD-r²SCAN relaxation and search for lower states of the perfect supercell, in the DFT code (256 atoms): 155 s on one H100.", "DD-r²SCAN relaxation and search for lower states, in the DFT code, 3 runs (256 atoms): 147 to 222 s each on one H100.", "r²SCAN relaxation and search for lower states, in the DFT code, 3 runs (256 atoms): 647 to 1,709 s each on 32 vCPUs (AMD EPYC 9755)."]}